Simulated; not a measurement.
{"material": "Fd-3m Fe₃O₄(111) on Pmn2₁ Cu₂MgSiS₄(110)", "family": "metals on semiconductors and insulators", "design": {"substrate": "Cu2MgSiS4", "film": "Fe3O4", "fit": 1}, "method": "One abrupt interface between two stoichiometric slabs in vacuum, at 0 K, with the film strained to the substrate. Indices are on the axes of each space group's standard setting. Each crystal was relaxed beforehand in r²SCAN+rVV10 in VASP. The learned potential PET-MAD ranked its faces and endings, and with D3 chose the arrangement, and but for magnetic metals and some other magnets set the film's thinning and inner displacements and each slab's far face, which DFT holds as they are. r²SCAN+rVV10 in our DFT code (PAW, 480 eV, dipole correction) relaxed up to 6 Å on each side of the interface, and the same atoms of each slab alone, for up to three pairs of endings. The values are those of the pair with the highest work of separation less the cost of its two cuts, which is the potential's less what the bare slabs gain in DFT. Band edges are those of the unstrained bulk crystals in HSE06, plus any spin–orbit shift from r²SCAN in VASP, lined up by the atoms' potentials in each slab's middle, and followed to the interface along any field there.", "check_against_measurements": {"summary": "The barriers were compared with published measurements on 249 pairs, whatever face was measured and with a pair's two barriers related by its measured gap, and were 0.45 eV off for electrons and 0.53 for holes (root mean square), with the largest misses on wide gaps. Their differences between two substrates under one metal beat predicting none, though for electrons only narrowly without the gaps of over 5 eV, but those between two metals on one substrate didn't: they were 0.44 eV off against 0.38, though 70% of those measured at 0.2 eV or more had the right sign. The works were compared with those of 62 pairs, mostly from liquid drops on ceramics or glass and then raised by 28% (the median by which the solid metals' calculated surface energies exceed their liquids' measured surface tensions), and were 0.76 J/m² too high on average, most of all on nitrides, SiC and diamond, and their differences were worse than predicting none (1.04 against 0.54 J/m²). The dipole is unchecked. Where two metals' barriers were calculated to differ by 0.65 eV or more, the measured difference was typically a third of that, so a ranking of metals is the calculation's, and may not hold in real contacts. The 25 electron barriers that were calculated at 0.6 eV or less, with 1.5 eV or more for holes, were 0.5 eV too low on average. About a fifth of the library was added after this comparison: most of its magnets, ordered alloys and semimetals, every crystal of over 24 atoms, and those with Pr, Nd or a noble gas. Eleven electron barriers with those metals, seven of them Cr's, were then 0.77 eV off, or 0.43 without Cr on BN, which was 2.2 eV too low. Three more were stopped unfinished.", "properties": {"electron barrier": {"bar": "missed, with an error in a change of substrate of 0.63 eV, against a bar of 0.40 and 1.31 for predicting no change", "least_change_taken_as_resolved": "0.65 eV"}, "hole barrier": {"bar": "missed, with an error in a change of substrate of 0.80 eV, against a bar of 0.40 and 1.71 for predicting no change", "least_change_taken_as_resolved": "0.8 eV"}}, "failed": {"a barrier's change between two metals on one substrate": "an error of 0.44 eV, against a bar of 0.40 and 0.38 for predicting no change", "work of separation": "an error in a change of 1.04 J/m², against a bar of 0.45 and 0.54 for predicting no change"}}, "known_limit": "Against measurements of liquid metals on crystals with a gap, this method's works of separation did worse than predicting no change. They are those of ideal, clean faces, and can be many times the measured ones, above all on diamond, SiC and nitrides.", "warnings": ["r²SCAN often makes a magnetic metal's moments too large, as it may Fe₃O₄'s.", "Nothing tests how far the two crystals would react in time, or whether this interface could be grown. Other faces, endings or oxygen contents can give very different values."], "substrate": {"formula": "Cu2MgSiS4", "space_group": "Pmn2_1", "lattice_lengths_A": [7.507, 6.385, 6.154], "face": "(110)", "cells_in_the_ending": 1, "outer_planes_before_relaxing": "MgS, CuS at 0.4 Å, CuS at 1.2 Å, SiS at 1.7 Å", "on_the_relaxed_bare_face": "each element's outermost atom lies at a depth of 0.0 Å for S, 0.8 Å for Mg, 0.9 Å for Cu and 1.6 Å for Si", "hse06_gap_eV": 3.11, "r2scan_rvv10_gap_without_spin_orbit_coupling_eV": 2.24, "spin_orbit_coupling_included": true, "bare_ionisation_energy_eV": 5.81, "bare_electron_affinity_eV": 2.71}, "film": {"formula": "Fe3O4", "space_group": "Fd-3m", "lattice_lengths_A": [8.33, 8.33, 8.33], "face": "(111)", "cells_in_the_ending": 1, "outer_planes_before_relaxing": "Fe, O₄ at 0.6 Å, Fe₃ at 1.8 Å, O₄ at 3.0 Å", "on_the_relaxed_bare_face": "each element's outermost atom lies at a depth of 0.0 Å for Fe and 0.3 Å for O", "note": "The lattice lengths are the unstrained crystal's, and the bare levels the strained film's.", "bare_work_function_eV": 5.2}, "fit": "2 cells of Fe₃O₄(111) on 1 of Cu₂MgSiS₄(110), with [10-1] along [001], in 60.6 Å² and 148 atoms; the film is strained by +4.5% and −3.4% in the plane and −0.6% along its normal", "values": {"electron_barrier_eV": 2.33, "hole_barrier_eV": 0.78, "work_of_separation_J_per_m2": 1.07, "shortest_distance_across_A": 2.08, "interface_dipole_eV": 0.16}, "standard_errors": {}, "definitions": {"electron_barrier_eV": "The substrate's conduction edge less the Fermi level.", "hole_barrier_eV": "The Fermi level less the substrate's valence edge.", "work_of_separation_J_per_m2": "The energy to part the interface into two relaxed slabs, with the film still strained.", "shortest_distance_across_A": "The shortest distance between an atom of the substrate and one of the film.", "interface_dipole_eV": "How far joining raises the film's levels against the substrate's, from where a common vacuum level puts them."}, "search": ["the learned potential PET-MAD, with D3's dispersion, relaxed 32 placings of 2 pairs of endings, and has a work of separation of 1.23 J/m² for this one", "Cu₂MgSiS₄ ends, before relaxing and in one cell of its face, in MgS, CuS at 0.4 Å, CuS at 1.2 Å, SiS at 1.7 Å", "Fe₃O₄ ends, before relaxing and in one cell of its face, in Fe, O₄ at 0.6 Å, Fe₃ at 1.8 Å, O₄ at 3.0 Å", "the potential has no spin, and was given V in place of Fe", "in the search, magnetic Fe₃O₄ kept its bulk's structure throughout"], "other_endings": ["in the same DFT with Fe₃O₄ ending in Fe, Fe at 0.6 Å, O₄ at 1.2 Å, Fe₃ at 2.4 Å, which ranks 0.26 J/m² behind: electron barrier 1.32 eV, hole barrier 1.79 eV, dipole −0.39 eV and work of separation 0.96 J/m², with a bare work function of 3.63 eV for Fe₃O₄ and O–Mg nearest across (its joined cell's furthest atom, of Mg, moved 1.75 Å; less sure, for a rearranged joined cell, the start of a reaction or of mixing and an unsettled relaxation)"], "bonding": "shortest distance across 2.08 Å (O–Mg, the film's atom first); contacts within 1.17 times their covalent radii and 0.7 Å of both atoms' shortest: O–Mg 4.9 per nm² at 2.08–2.12 Å, O–Cu 1.6 per nm² at 2.12 Å, Fe–S 3.3 per nm² at 2.32–2.35 Å", "magnetism": ["bulk Fe₃O₄ is ferrimagnetic, with 3.8 µB on Fe (opposed) and 3.8 µB on Fe and 4.0 µB for each formula unit, which came lowest from 7 collinear starts in VASP's r²SCAN before it was relaxed, by 116 meV for each magnetic atom; longer and non-collinear orders weren't tried, and the real crystal's may differ", "in our DFT code's spheres, which differ from VASP's, its magnetic atoms nearest the interface have 3.4 to 3.5 µB on Fe, against 3.1 µB on Fe at the bare face; inside the slab they have 3.5 to 3.6 µB on Fe", "with spins started as in the bulk, the joined cell has 52.0 µB, and its parts 55.0"], "moments_of_the_structures_atoms_bohr_magnetons": [0.0, -0.0, 0.0, -0.0, 0.0, 0.0, -0.0, 0.0, 0.0, -0.0, -0.0, 0.0, -0.0, 0.0, -0.0, 0.0, -0.0, -0.0, -0.0, 0.0, -0.0, 0.0, 0.0, -0.0, -0.0, -0.0, -0.0, -0.0, -0.0, -0.0, -0.0, -0.0, -0.0, -0.0, -0.0, -0.0, -0.0, -0.0, 0.0, -0.0, -0.0, -0.0, -0.0, -0.0, -0.0, -0.0, -0.0, 0.0, 0.0, -0.01, -0.0, -0.0, -0.02, -0.0, -0.0, -0.01, -0.0, 0.0, -0.03, -0.02, -0.06, 0.01, -0.05, -0.0, 3.14, -3.15, 0.11, 0.11, 0.08, 0.42, 3.68, 3.68, 3.64, 0.06, 0.09, 0.09, 0.06, -3.47, 3.56, -3.47, 0.08, 0.08, 0.05, 0.06, 3.62, 3.62, 3.57, 0.08, 0.08, 0.08, 0.09, -3.55, 3.62, -3.52, 0.1, 0.09, 0.09, 0.07, 3.71, 3.69, 3.69, 0.36, 0.07, 0.07, 0.01, -3.43, 3.14, -3.15, 0.11, 0.11, 0.08, 0.42, 3.68, 3.68, 3.64, 0.07, 0.09, 0.09, 0.06, -3.47, 3.56, -3.47, 0.08, 0.08, 0.05, 0.06, 3.6, 3.6, 3.55, 0.07, 0.07, 0.07, 0.07, -3.52, 3.53, -3.52, 0.08, 0.08, 0.04, 0.05, 3.74, 3.73, 3.63, 0.43, 0.04, 0.04, 0.1, -3.46], "structure": {"cell_A": [[6.154, 0.0, 0.0], [0.0, 9.855, 0.0], [0.0, 0.0, 48.0]], "symbols": "Mg S Cu S Cu S Si S S Si S Cu S Cu S Mg Mg S Cu S Cu S Si S S Si S Cu S Cu S Mg Mg S Cu S Cu S Si S S Si S Cu S Cu S Mg Mg S Cu S Cu S Si S S Si S Cu S Cu S Mg Fe Fe O O O O Fe Fe Fe O O O O Fe Fe Fe O O O O Fe Fe Fe O O O O Fe Fe Fe O O O O Fe Fe Fe O O O O Fe Fe Fe O O O O Fe Fe Fe O O O O Fe Fe Fe O O O O Fe Fe Fe O O O O Fe Fe Fe O O O O Fe Fe Fe O O O O Fe", "substrate_atoms": 64, "positions_from_the_learned_potential_A": [[5.86, 2.69, 7.94], [3.65, 2.24, 7.17], [2.94, 4.13, 8.12], [0.83, 4.79, 7.69], [5.84, 8.84, 8.97], [3.76, 8.83, 8.3], [3.1, 0.91, 8.75], [0.94, 0.84, 8.83], [4.08, 5.45, 9.5], [0.08, 5.38, 9.59], [0.88, 7.3, 10.0], [3.18, 7.52, 10.04], [3.84, 1.63, 10.67], [6.13, 1.81, 10.69], [0.67, 3.97, 11.12], [3.13, 3.94, 11.18], [0.04, 8.14, 12.14], [3.76, 8.08, 12.17], [3.07, 0.38, 12.48], [0.8, 0.58, 12.51], [6.15, 4.71, 13.18], [3.88, 4.77, 13.37], [3.12, 6.75, 13.71], [0.99, 6.68, 13.79], [4.06, 1.3, 14.32], [0.05, 1.23, 14.4], [0.8, 3.2, 14.74], [3.07, 3.27, 14.93], [3.88, 7.39, 15.6], [6.15, 7.59, 15.64], [0.69, 9.76, 15.96], [3.14, 9.7, 16.03], [0.06, 3.99, 16.95], [3.76, 3.93, 17.02], [3.07, 6.1, 17.34], [0.8, 6.3, 17.37], [6.15, 0.57, 18.05], [3.88, 0.64, 18.24], [3.12, 2.61, 18.57], [0.99, 2.54, 18.65], [4.06, 7.01, 19.19], [0.05, 6.94, 19.27], [0.8, 8.92, 19.6], [3.07, 8.98, 19.79], [3.88, 3.26, 20.47], [6.15, 3.46, 20.5], [0.68, 5.63, 20.86], [3.13, 5.54, 20.85], [0.11, 9.59, 21.88], [3.78, 9.64, 21.84], [3.09, 1.98, 22.24], [0.8, 2.1, 22.1], [0.12, 6.28, 23.01], [3.96, 6.3, 23.06], [3.18, 8.26, 23.35], [1.08, 8.23, 23.74], [4.11, 2.75, 24.16], [0.1, 2.82, 23.96], [0.77, 4.71, 24.65], [2.91, 4.62, 24.1], [4.15, 9.1, 25.08], [0.21, 9.32, 25.67], [1.01, 1.54, 25.36], [3.59, 1.56, 26.3], [0.61, 6.47, 40.83], [0.61, 9.76, 40.23], [5.17, 0.76, 39.61], [2.21, 0.76, 39.61], [0.61, 8.05, 39.61], [3.69, 8.12, 39.57], [5.23, 7.29, 38.44], [2.15, 7.29, 38.44], [3.69, 9.76, 38.44], [0.61, 6.47, 37.31], [2.21, 8.91, 37.27], [5.17, 8.91, 37.27], [3.69, 6.54, 37.27], [0.61, 9.76, 36.64], [3.69, 8.12, 36.05], [0.61, 6.47, 35.45], [5.17, 7.33, 34.83], [2.21, 7.33, 34.83], [3.69, 9.7, 34.83], [0.61, 9.76, 34.78], [2.15, 8.94, 33.66], [5.23, 8.94, 33.66], [3.69, 6.47, 33.66], [3.69, 8.12, 32.53], [5.29, 0.69, 32.48], [2.09, 0.69, 32.48], [0.61, 8.18, 32.48], [0.61, 6.47, 31.86], [0.61, 9.76, 31.27], [3.69, 8.12, 30.67], [2.09, 8.97, 30.05], [5.29, 8.97, 30.05], [0.61, 1.48, 30.05], [0.61, 6.47, 30.0], [5.23, 0.72, 28.88], [2.15, 0.72, 28.88], [0.61, 8.12, 28.88], [0.61, 9.76, 27.75], [5.29, 7.26, 27.7], [2.09, 7.26, 27.7], [3.69, 9.82, 27.7], [3.69, 8.12, 27.08], [3.69, 1.55, 40.83], [3.69, 4.83, 40.23], [2.09, 5.68, 39.61], [5.29, 5.68, 39.61], [3.69, 3.13, 39.61], [0.61, 3.19, 39.57], [2.15, 2.37, 38.44], [5.23, 2.37, 38.44], [0.61, 4.83, 38.44], [3.69, 1.55, 37.31], [5.29, 3.98, 37.27], [2.09, 3.98, 37.27], [0.61, 1.61, 37.27], [3.69, 4.83, 36.64], [0.61, 3.19, 36.05], [3.69, 1.55, 35.45], [2.09, 2.4, 34.83], [5.29, 2.4, 34.83], [0.61, 4.77, 34.83], [3.69, 4.83, 34.78], [5.23, 4.01, 33.66], [2.15, 4.01, 33.66], [0.61, 1.55, 33.66], [0.61, 3.19, 32.53], [2.21, 5.62, 32.48], [5.17, 5.62, 32.48], [3.69, 3.25, 32.48], [3.69, 1.55, 31.86], [3.69, 4.83, 31.27], [0.61, 3.19, 30.67], [5.17, 4.04, 30.05], [2.21, 4.04, 30.05], [3.69, 6.41, 30.05], [3.69, 1.55, 30.0], [2.15, 5.65, 28.88], [5.23, 5.65, 28.88], [3.69, 3.19, 28.88], [3.69, 4.83, 27.75], [2.21, 2.34, 27.7], [5.17, 2.34, 27.7], [0.61, 4.89, 27.7], [0.61, 3.19, 27.08]], "relaxed_positions_A": [[5.86, 2.69, 7.94], [3.65, 2.24, 7.17], [2.94, 4.13, 8.12], [0.83, 4.79, 7.69], [5.84, 8.84, 8.97], [3.76, 8.83, 8.3], [3.1, 0.91, 8.75], [0.94, 0.84, 8.83], [4.08, 5.45, 9.5], [0.08, 5.38, 9.59], [0.88, 7.3, 10.0], [3.18, 7.52, 10.04], [3.84, 1.63, 10.67], [6.13, 1.81, 10.69], [0.67, 3.97, 11.12], [3.13, 3.94, 11.18], [0.04, 8.14, 12.14], [3.76, 8.08, 12.17], [3.07, 0.38, 12.48], [0.8, 0.58, 12.51], [6.15, 4.71, 13.18], [3.88, 4.77, 13.37], [3.12, 6.75, 13.71], [0.99, 6.68, 13.79], [4.06, 1.3, 14.32], [0.05, 1.23, 14.4], [0.8, 3.2, 14.74], [3.07, 3.27, 14.93], [3.88, 7.39, 15.6], [6.15, 7.59, 15.64], [0.69, 9.76, 15.96], [3.14, 9.7, 16.03], [0.06, 3.99, 16.95], [3.76, 3.93, 17.02], [3.07, 6.1, 17.34], [0.8, 6.3, 17.37], [6.15, 0.57, 18.05], [3.88, 0.64, 18.24], [3.12, 2.61, 18.57], [0.99, 2.54, 18.65], [4.06, 7.01, 19.19], [0.05, 6.94, 19.27], [0.8, 8.92, 19.6], [3.07, 8.98, 19.79], [3.88, 3.26, 20.47], [6.15, 3.46, 20.5], [0.68, 5.64, 20.85], [3.13, 5.55, 20.87], [0.11, 9.6, 21.89], [3.78, 9.63, 21.87], [3.11, 1.98, 22.27], [0.82, 2.11, 22.1], [0.11, 6.3, 23.0], [3.97, 6.3, 23.06], [3.19, 8.27, 23.41], [1.08, 8.25, 23.75], [4.13, 2.71, 24.2], [0.12, 2.84, 23.97], [0.8, 4.75, 24.56], [2.96, 4.59, 24.09], [4.14, 9.01, 25.17], [0.2, 9.33, 25.71], [1.03, 1.53, 25.36], [3.56, 1.51, 26.4], [0.56, 6.48, 40.85], [0.56, 9.76, 40.25], [5.12, 0.76, 39.63], [2.15, 0.76, 39.63], [0.56, 8.06, 39.63], [3.63, 8.12, 39.59], [5.17, 7.3, 38.46], [2.1, 7.3, 38.46], [3.63, 9.76, 38.46], [0.56, 6.48, 37.33], [2.15, 8.91, 37.29], [5.12, 8.91, 37.29], [3.63, 6.54, 37.29], [0.56, 9.76, 36.67], [3.63, 8.12, 36.07], [0.56, 6.48, 35.47], [5.12, 7.33, 34.85], [2.15, 7.33, 34.85], [3.63, 9.7, 34.85], [0.56, 9.76, 34.81], [2.1, 8.94, 33.68], [5.17, 8.94, 33.68], [3.63, 6.48, 33.68], [3.63, 8.12, 32.55], [5.23, 0.7, 32.51], [2.04, 0.7, 32.51], [0.56, 8.18, 32.51], [0.56, 6.41, 31.85], [0.55, 9.74, 31.28], [3.63, 8.13, 30.66], [2.0, 8.92, 30.08], [5.25, 8.93, 30.08], [0.54, 1.44, 30.04], [0.56, 6.39, 29.97], [5.18, 0.65, 28.84], [2.05, 0.65, 28.88], [0.55, 8.0, 28.76], [0.53, 9.65, 27.79], [5.16, 7.23, 27.82], [2.07, 7.22, 27.76], [3.59, 9.8, 27.83], [3.62, 8.03, 27.21], [3.63, 1.55, 40.85], [3.63, 4.84, 40.25], [2.04, 5.69, 39.63], [5.23, 5.69, 39.63], [3.63, 3.13, 39.63], [0.56, 3.19, 39.59], [2.1, 2.37, 38.46], [5.17, 2.37, 38.46], [0.56, 4.84, 38.46], [3.63, 1.55, 37.33], [5.23, 3.98, 37.29], [2.04, 3.98, 37.29], [0.56, 1.61, 37.29], [3.63, 4.84, 36.67], [0.56, 3.19, 36.07], [3.63, 1.55, 35.47], [2.04, 2.4, 34.85], [5.23, 2.4, 34.85], [0.56, 4.77, 34.85], [3.63, 4.84, 34.81], [5.17, 4.01, 33.68], [2.1, 4.01, 33.68], [0.56, 1.55, 33.68], [0.56, 3.19, 32.55], [2.15, 5.63, 32.51], [5.12, 5.63, 32.51], [3.63, 3.26, 32.51], [3.64, 1.49, 31.9], [3.63, 4.85, 31.25], [0.56, 3.22, 30.67], [5.12, 4.0, 30.1], [2.16, 4.01, 30.11], [3.63, 6.37, 30.06], [3.64, 1.48, 30.04], [2.07, 5.55, 28.72], [5.2, 5.55, 28.73], [3.65, 3.15, 28.95], [3.64, 4.77, 27.9], [2.22, 2.28, 27.81], [5.04, 2.24, 27.67], [0.56, 4.68, 27.87], [0.57, 2.99, 27.14]], "largest_force_eV_per_A": 0.075}, "run_times": ["structure search with the learned potential PET-MAD and D3 (148 atoms): 303 s on 16 vCPUs (AMD EPYC).", "r²SCAN+rVV10 potentials and edges of a bulk crystal in our DFT code (16 atoms): 19 s on 16 vCPUs (Intel Xeon).", "HSE06 band edges of a bulk crystal in our DFT code (16 atoms): 22 s on 16 vCPUs (Intel Xeon).", "r²SCAN+rVV10 relaxation of a slab in our DFT code, 7 runs (64 to 148 atoms): 67 to 4,300 s each on 16 vCPUs (AMD EPYC, Intel Xeon).", "r²SCAN+rVV10 single point of a slab in our DFT code, 2 runs (148 atoms): 821 to 1,270 s each on 60 vCPUs (AMD EPYC, Intel Xeon).", "r²SCAN+rVV10 single point of a slab in our DFT code, 3 runs (64 to 84 atoms): 94 to 368 s each on 16 vCPUs (AMD EPYC, Intel Xeon)."]}